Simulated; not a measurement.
{"formula": "CuMo6Te6", "space_group": "C2/m", "property": "Bader charges", "method": {"name": "r²SCAN+rVV10, with Bader's analysis of the density", "program": "our DFT code", "known_error": "In our tests on over 100 crystals, our DFT code's and VASP's mean charges of an element differed by 0.01 e in the median, and by about 0.3 e at most, in perchlorates, where our DFT code's match a calculation with all the electrons."}, "notes": ["A Bader charge is not an oxidation state: in a salt it's usually smaller, and in an alloy it also counts how the atoms share the space.", "Our own script averages the atoms' charges, and gives any maximum of the density on a bond between two like atoms of a non-metal or metalloid to those atoms.", "Electrons between the atoms, as in an electride, count as an atom's unless the density has a maximum there.", "The values leave out spin–orbit coupling."], "caution": "The crystal's structure or ground state is in some doubt; see the notes after the results.", "structure": {"cell": {"a": 17.52, "b": 4.563, "c": 9.338, "beta": 121.46}, "sites": [["Cu", "2a", 0, 0, 0], ["Mo", "4i", 0.149, 0, 0.9239], ["Mo", "4i", 0.2892, 0, 0.8879], ["Mo", "4i", 0.3121, 0, 0.1904], ["Te", "4i", 0.1189, 0, 0.5974], ["Te", "4i", 0.1685, 0, 0.2475], ["Te", "4i", 0.4667, 0, 0.1726]], "relaxed_in": "r²SCAN+rVV10", "starting_structure": "a guess, made by putting other elements into another crystal's structure, and relaxing or resizing it with learned potentials"}, "values": {"mean_charges_e": {"Cu": 0.28, "Mo": 0.47, "Te": -0.51}, "mean_basin_volumes_Å3": {"Cu": 14.5, "Mo": 15.2, "Te": 35.5}}, "ground_state": {"method": "r²SCAN+rVV10", "program": "our DFT code", "energy_above_hull_meV_per_atom": 17, "magnetic_order": "none"}, "notes_on_the_results": {"notes": ["The remaining notes are on the crystal's structure and ground state.", "The crystal lies 17 meV per atom above another structure of this formula, one built by analogy with a form of AgMo₆Te₆, in space group C2."]}, "run_times": {"this_property": ["Our DFT code, r²SCAN+rVV10 single point with Bader charges (13 atoms, 288 k-points): 35 s on 16 vCPUs (Intel Xeon)."]}}